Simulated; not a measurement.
{"property": "cleavage with guests", "host": "Ru", "host_structure": "hcp", "plane": "(0 0 0 1)", "guest": "Ta on Ru sites", "coverage": "7.9 per nm², which is 1 in 2 of the plane's own cells", "series": ["The cleavage of hcp Ru on (0 0 0 1), with guests on Ru sites, 1 in 2 cells", "The cleavage of hcp Ru on (0 0 0 1), with Ta on Ru sites"], "definition": "The guests lie in an ordered sheet at the cut. The work of separation is the energy to part the crystal at a cut, per unit area, and so is the sum of the two new faces' energies. The rigid one moves the two sides apart with no atom relaxed, and the traction is its slope with the opening. The relaxed work's change for each guest is the guest's energy on the new face less that in the crystal, which is the segregation energy in Rice and Wang's theory of embrittlement. A negative one weakens the crystal. The number of guests is fixed, as in a fast fracture, and every cell is neutral. The relaxed work takes them from their lowest form in the crystal to their lowest on a face, and the rigid one parts the crystal as it has relaxed around them. The rigid values are those of one cut. The cut one layer further along, or one that leaves the guests on the other half, can be weaker. Other defects of the same atoms in the crystal, such as an interstitial guest beside a vacancy, weren't searched, and may be lower. The z axis is the plane's normal, so a slab's upper face is (0 0 0 1).", "method": "r²SCAN in VASP 6.6.1 (a patched build), on 16 sites that are 17.0 Å thick, in a cell of 2.70 × 4.68 Å, with about 12.5 Å of vacuum once they're apart. The learned potential PET-MAD ranked the plane's cuts, of which r²SCAN's lowest was taken, and searched the clean faces for a reconstruction in this cell. It then relaxed the guest from the faces' outermost Ru sites, and from each sort of Ru site in the crystal, in 22 relaxations. r²SCAN relaxed the lowest forms, and every value and structure here is DFT's. In the crystal the plane's lattice and the cell's lean were held, and its height relaxed on the coarser mesh, so the traction at no opening isn't quite zero. Moments were tried with the guest in the crystal and on a face. In the guest's relaxations, the host's own atoms were given moments only on a face whose clean form has some. Proposed forms in which a layer peels off, or a whole dense plane of a clean face slides onto other sites, were left out, since in a metastable crystal they begin another phase. The slab's middle, with 4 of its atoms, was held as in the crystal. The rest was relaxed on 50 k-points, and the energy is on 150 k-points, with Methfessel–Paxton smearing of 0.16 eV and, where its faces differ, a dipole correction. A relaxation had that only if the slab has a gap and its two vacuum levels differ by over 1 eV. The closed cell has the same points in the plane, and its cut was opened by lengthening its third vector, with fewer points along that as it opens, which can move the curve's tail by up to 3% of the work. All values are from plane waves to 600 eV and the PAW datasets Ru_sv_GW and Ta_sv_GW. Stresses were corrected for the basis's Pulay stress. Moments, parallel on each face, were tried on any d elements among the atoms that lose bonds. A magnetic state is given if it's over 4 meV lower, so where moments are just setting in, a traction can be too high by a few per cent of the peak. PBEsol, RPBE and r²SCAN+rVV10 repeated the key energies, and the traction at r²SCAN's peak, as single points on its structures, strained to their own lattices, but for r²SCAN+rVV10, which is on r²SCAN's. The other functionals had the starting moments of r²SCAN's magnetic states, and tried no others. Bader's charges are from critic2. Neighbours are listed out to 3.22 Å, or to 1.22 times the nearest one's distance if that is more, and gaps are those on the k-mesh. There is no spin–orbit coupling, zero-point motion or temperature.", "known_errors": "On the cases calculated so far, the main method missed its check against published measurements, most of them taken from abstracts or at second hand: against solutes' measured enthalpies of segregation to elements' surfaces, the sign was right in 63 of 69. The size was off by 85% (0.33 eV) at the median of 30, and typically 1.7 times the measured one, and the order was right in 87% of the pairs whose measurements differ by over 30%. In a few tests, a finer k-mesh, a thicker slab or single points in a second code, our DFT code, moved a guest's change in the relaxed work by about 0.01 eV, or under 1% of its cell's work. A harder search of 9 random cases moved none by over 0.01 eV. Those forms are included, but a face, or a guest on a site, may have a lower one too. The changes in the rigid work and the traction depend far more on the guest's form, and on how it lies to the cut: with N in AlN, two equally low forms give the first as 0.0 and −1.0 eV. ", "change_in_the_relaxed_work_eV_per_guest": {"r2SCAN": -0.1, "PBEsol": -0.18, "RPBE": -0.05, "r2SCAN+rVV10": -0.12}, "agreement_on_that_change": "The methods agree on the sign. They span 0.13 eV, or 116% of their mean size.", "change_in_the_relaxed_work_percent": {"r2SCAN": -2.2, "PBEsol": -3.7, "RPBE": -1.4, "r2SCAN+rVV10": -2.3}, "change_in_the_rigid_work_eV_per_guest": {"r2SCAN": -0.09, "PBEsol": -0.16, "RPBE": -0.04, "r2SCAN+rVV10": -0.12}, "change_in_the_peak_traction_percent": {"r2SCAN": -3.8, "PBEsol": -5.1, "RPBE": -3.7, "r2SCAN+rVV10": -3.9}, "agreement_on_the_traction's_change": "The methods agree on the sign. They span 1.4 percentage points, or 34% of their mean size.", "relaxed_work_of_separation_J_per_m2": {"with_guests": {"r2SCAN": 5.61, "PBEsol": 5.9, "RPBE": 4.8, "r2SCAN+rVV10": 6.38}, "clean": {"r2SCAN": 5.74, "PBEsol": 6.12, "RPBE": 4.87, "r2SCAN+rVV10": 6.53}}, "peak_traction_GPa": {"with_guests": {"r2SCAN": 38.1, "PBEsol": 39.9, "RPBE": 33.6, "r2SCAN+rVV10": 40.4}, "clean": {"r2SCAN": 39.6, "PBEsol": 42.1, "RPBE": 34.9, "r2SCAN+rVV10": 42.0}}, "cut": {"bonds_broken_in_the_cell": "6 Ru–Ru of 2.64 Å", "outermost_atoms": "2 Ru on both faces", "gap_between_its_atomic_planes_ang": 2.13}, "perfect_crystal_r2SCAN": {"space_group": "P6_3/mmc (194)", "conventional_cell_to_which_the_indices_refer": {"a_ang": 2.704, "c_ang": 4.26, "gamma": 120.0}, "atoms": [{"element": "Ru", "neighbours_ang": "6 Ru at 2.641, 6 Ru at 2.704", "bader_charge_e": 0.0}]}, "guest_in_the_crystal_r2SCAN": {"distance_from_the_cut's_middle_ang": 1.12, "neighbours_ang": "2 Ru at 2.684, 2 Ta at 2.704, 2 Ru at 2.711, 2 Ru at 2.724, 4 Ru at 2.751", "bader_charge_e": 1.16, "expansion_along_the_normal_on_the_coarser_mesh_ang": 0.17, "that_on_the_finer_mesh_estimated_from_its_remaining_stress_ang": 0.21, "starts_on_the_coarser_mesh": [{"start": "one of the search's", "ended": "as the one given"}], "structure": {"cell_ang": [[2.704, 0.0, 0.0], [0.0, 4.684, 0.0], [0.0, 0.0, 17.207]], "atoms_ang": ["Ru -1.352 -0.797 1.126", "Ru -1.352 0.767 3.264", "Ru -1.352 -0.784 5.400", "Ru -1.352 0.773 7.528", "Ru -1.352 -0.784 9.655", "Ru -1.352 0.767 11.792", "Ru -1.352 -0.797 13.930", "Ru 0.000 1.581 1.184", "Ru 0.000 3.134 3.305", "Ru 0.000 1.551 5.405", "Ru 0.000 3.121 7.528", "Ru 0.000 1.551 9.651", "Ru 0.000 3.134 11.751", "Ru 0.000 1.581 13.872", "Ru 0.000 3.150 16.131", "Ta -1.352 0.785 16.131"]}}, "guest_on_a_face_r2SCAN": {"face": "upper", "height_over_the_host's_outermost_atom_ang": 0.08, "neighbours_ang": "3 Ru at 2.701, 2 Ta at 2.704, 4 Ru at 2.712", "bader_charge_e": 0.93, "work_function_eV": {"upper_face": 5.04, "lower_face": 4.98}, "starts_on_the_coarser_mesh": [{"start": "one of the search's", "ended": "as the one given"}], "structure": {"cell_ang": [[2.704, 0.0, 0.0], [0.0, 4.684, 0.0], [0.0, 0.0, 27.4]], "atoms_ang": ["Ru -1.351 -0.791 6.337", "Ru -1.351 0.775 8.378", "Ru -1.351 -0.784 10.512", "Ru -1.351 0.781 12.641", "Ru -1.351 -0.781 14.771", "Ru -1.351 0.772 16.882", "Ru -1.351 -0.792 19.054", "Ru 0.001 1.558 6.331", "Ru 0.001 3.118 8.369", "Ru 0.001 1.559 10.507", "Ru 0.001 3.123 12.641", "Ru 0.001 1.561 14.771", "Ru 0.001 3.137 16.859", "Ru 0.001 1.542 19.006", "Ru 0.001 3.139 21.154", "Ta -1.351 0.793 21.238"]}}, "clean_slab_r2SCAN": {"work_function_eV": 4.99, "largest_move_from_the_crystal's_sites_ang": 0.09}, "rigid_opening_with_guests_r2SCAN": {"columns": ["opening_ang", "energy_J_per_m2", "traction_GPa"], "rows": ["0 | 0.0 | -0.34", "0.25 | 0.42 | 29.1", "0.45 | 1.093 | 37.0", "0.59 | 1.619 | 38.1", "0.65 | 1.847 | 37.9", "0.9 | 2.753 | 34.1", "1.4 | 4.154 | 22.1", "2.2 | 5.281 | 7.91", "apart | 5.8 | –"]}, "rigid_opening_clean_r2SCAN": {"columns": ["opening_ang", "energy_J_per_m2", "traction_GPa"], "rows": ["0 | 0.0 | 0.14", "0.25 | 0.514 | 33.9", "0.45 | 1.261 | 39.5", "0.5 | 1.456 | 39.6", "0.65 | 2.04 | 38.6", "0.9 | 2.95 | 34.0", "1.4 | 4.333 | 21.6", "2.2 | 5.42 | 7.55", "apart | 5.915 | –"]}, "run_times": ["r²SCAN relaxation of the crystal, in VASP (2 atoms): 491 s on 16 vCPUs (AMD EPYC).", "a search of cuts and their faces on the learned potential PET-MAD (8 atoms): 147 s on 16 vCPUs (AMD EPYC).", "r²SCAN relaxation of a slab, in VASP, 3 runs (8 to 16 atoms): 353 to 1,923 s each on 16 vCPUs (AMD EPYC).", "r²SCAN trial of moments, in VASP, 4 runs (8 to 16 atoms): 485 to 1,975 s each on 16 vCPUs (AMD EPYC, Intel Xeon).", "r²SCAN relaxation of a slab, from a shake, in VASP, 2 runs (8 to 16 atoms): 817 to 2,263 s each on 16 vCPUs (AMD EPYC, Intel Xeon).", "a search of faces in a wider cell on the learned potential PET-MAD (16 atoms): 81 s on 16 vCPUs (Intel Xeon).", "a search of a guest's sites on the learned potential PET-MAD (16 atoms): 59 s on 16 vCPUs (AMD EPYC).", "r²SCAN single point of the closed cell, in VASP, 3 runs (16 atoms): 459 to 1,303 s each on 16 vCPUs (AMD EPYC, Intel Xeon).", "r²SCAN single point of a slab, in VASP, 4 runs (16 atoms): 1,369 to 5,268 s each on 16 vCPUs (AMD EPYC).", "r²SCAN single point of a partly opened cut, in VASP, 14 runs (16 atoms): 755 to 1,559 s each on 16 vCPUs (AMD EPYC, Intel Xeon).", "PBEsol relaxation of the crystal, in VASP (2 atoms): 73 s on 16 vCPUs (AMD EPYC).", "PBEsol single point of the closed cell, in VASP, 2 runs (16 atoms): 479 to 629 s each on 16 vCPUs (AMD EPYC, Intel Xeon).", "PBEsol single point of a slab, in VASP, 4 runs (16 atoms): 465 to 2,396 s each on 16 vCPUs (AMD EPYC, Intel Xeon).", "PBEsol single point of a partly opened cut, in VASP, 2 runs (16 atoms): 540 to 549 s each on 16 vCPUs (Intel Xeon).", "RPBE relaxation of the crystal, in VASP (2 atoms): 80 s on 16 vCPUs (AMD EPYC).", "RPBE single point of the closed cell, in VASP, 2 runs (16 atoms): 473 to 609 s each on 16 vCPUs (AMD EPYC, Intel Xeon).", "RPBE single point of a slab, in VASP, 4 runs (16 atoms): 535 to 2,122 s each on 16 vCPUs (AMD EPYC, Intel Xeon).", "RPBE single point of a partly opened cut, in VASP, 2 runs (16 atoms): 650 to 1,422 s each on 16 vCPUs (AMD EPYC, Intel Xeon).", "r²SCAN+rVV10 single point of the closed cell, in VASP, 2 runs (16 atoms): 840 to 1,015 s each on 16 vCPUs (AMD EPYC, Intel Xeon).", "r²SCAN+rVV10 single point of a slab, in VASP, 4 runs (16 atoms): 740 to 2,278 s each on 16 vCPUs (AMD EPYC, Intel Xeon).", "r²SCAN+rVV10 single point of a partly opened cut, in VASP, 2 runs (16 atoms): 1,081 to 1,207 s each on 16 vCPUs (AMD EPYC, Intel Xeon).", "r²SCAN relaxation of the crystal with its guest, in VASP (16 atoms): 981 s on 16 vCPUs (AMD EPYC)."]}